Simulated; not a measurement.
{"material": "R-3m KPrTe₂(10-14) on Pnma CaSc₂O₄(001)", "family": "junctions of semiconductors and insulators", "design": {"substrate": "CaSc2O4", "film": "KPrTe2", "fit": 1}, "method": "One abrupt interface between two stoichiometric slabs in vacuum, at 0 K, with the film strained to the substrate. Indices are on the axes of each space group's standard setting. Each crystal was relaxed beforehand in r²SCAN+rVV10 in VASP. The learned potential PET-MAD ranked its faces and endings, and with D3 chose the arrangement, and but for magnetic metals and some other magnets set the film's thinning and inner displacements and each slab's far face, which DFT holds as they are. r²SCAN+rVV10 in our DFT code (PAW, 480 eV, dipole correction) relaxed up to 6 Å on each side of the interface, and the same atoms of each slab alone, for up to three pairs of endings. The values are those of the pair with the highest work of separation less the cost of its two cuts, which is the potential's less what the bare slabs gain in DFT. Band edges are those of the unstrained bulk crystals in HSE06, plus any spin–orbit shift from r²SCAN in VASP, lined up by the atoms' potentials in each slab's middle, and followed to the interface along any field there.", "check_against_measurements": {"summary": "The valence offsets were compared with published measurements on 103 pairs, whatever face was measured, and the conduction offsets on 40, many of them derived from measured gaps. They were 0.91 and 0.93 eV off (root mean square). Half of the valence offsets were within 0.38 eV, but 19 missed by over 1 eV, and the worst by 3.9 eV. Sorted afterwards, those with a face that is said to be made neutral by a partly filled plane, or with a warning of a field, did no better than predicting no change, and those with a gap of over 6 eV were about 1.2 eV off. The work and the dipole are unchecked. About a fifth of the library was added after this comparison: most of its magnets, ordered alloys and semimetals, every crystal of over 24 atoms, and those with Pr, Nd or a noble gas.", "properties": {"valence offset": {"bar": "missed, with a mean error in a change of 0.92 eV, against a bar of 0.35 and 1.76 for predicting no change", "least_change_taken_as_resolved": "0.95 eV"}, "conduction offset": {"bar": "missed, with a mean error in a change of 0.70 eV, against a bar of 0.35 and 1.42 for predicting no change", "least_change_taken_as_resolved": "0.95 eV"}}}, "warnings": ["The 4f electrons of Pr are held in the core, as for a trivalent atom, by pslibrary's PAW files with an added f projector that was set by agreement with VASP.", "Only those faces of CaSc₂O₄ that have small cells were tried, so it may have one of lower energy.", "In real KPrTe₂, 4f levels can lie inside this gap, which may then be narrower, and neither code has them.", "Nothing tests how far the two crystals would react in time, or whether this interface could be grown. Other faces, endings or oxygen contents can give very different values."], "substrate": {"formula": "CaSc2O4", "space_group": "Pnma", "lattice_lengths_A": [9.422, 3.139, 11.103], "face": "(001)", "cells_in_the_ending": 1, "outer_planes_before_relaxing": "O, CaO at 0.6 Å, Sc₂ at 1.2 Å, O at 1.6 Å", "on_the_relaxed_bare_face": "each element's outermost atom lies at a depth of 0.0 Å for O, 0.8 Å for Ca and 0.9 Å for Sc", "hse06_gap_eV": 5.2, "r2scan_rvv10_gap_without_spin_orbit_coupling_eV": 3.99, "spin_orbit_coupling_included": false, "bare_ionisation_energy_eV": 6.77, "bare_electron_affinity_eV": 1.58}, "film": {"formula": "KPrTe2", "space_group": "R-3m", "lattice_lengths_A": [4.626, 4.626, 24.361], "face": "(10-14)", "cells_in_the_ending": 1, "outer_planes_before_relaxing": "KPrTe₂, KPrTe₂ at 3.5 Å", "on_the_relaxed_bare_face": "each element's outermost atom lies at a depth of 0.0 Å for Te, 0.1 Å for K and 0.5 Å for Pr", "note": "The lattice lengths are the unstrained crystal's, and the bare levels the strained film's.", "hse06_gap_eV": 1.6, "r2scan_rvv10_gap_without_spin_orbit_coupling_eV": 1.53, "spin_orbit_coupling_included": true, "bare_ionisation_energy_eV": 4.72, "bare_electron_affinity_eV": 3.12}, "fit": "2 cells of KPrTe₂(10-14) on 3 of CaSc₂O₄(001), with [1-210] along [010], in 88.7 Å² and 224 atoms; the film is strained by +1.8% and −3.1% in the plane and +0.5% along its normal", "values": {"valence_offset_eV": 3.18, "conduction_offset_eV": -0.42, "work_of_separation_J_per_m2": 1.02, "shortest_distance_across_A": 2.36, "interface_dipole_eV": 1.13, "alignment": "straddling (type I), with the lower conduction edge in KPrTe₂ and the higher valence edge in KPrTe₂"}, "standard_errors": {}, "definitions": {"valence_offset_eV": "The film's valence edge less the substrate's.", "conduction_offset_eV": "The film's conduction edge less the substrate's.", "work_of_separation_J_per_m2": "The energy to part the interface into two relaxed slabs, with the film still strained.", "shortest_distance_across_A": "The shortest distance between an atom of the substrate and one of the film.", "interface_dipole_eV": "How far joining raises the film's levels against the substrate's, from where a common vacuum level puts them."}, "search": ["the learned potential PET-MAD, with D3's dispersion, relaxed 32 placings, and has a work of separation of 1.14 J/m² for this one", "CaSc₂O₄ ends, before relaxing and in one cell of its face, in O, CaO at 0.6 Å, Sc₂ at 1.2 Å, O at 1.6 Å", "KPrTe₂ ends, before relaxing and in one cell of its face, in KPrTe₂, KPrTe₂ at 3.5 Å", "the potential has no spin, and was given La in place of Pr"], "other_endings": [], "bonding": "shortest distance across 2.36 Å (Pr–O, the film's atom first); contacts within 1.17 times their covalent radii and 0.7 Å of both atoms' shortest: Pr–O 3.4 per nm² at 2.36–2.47 Å, Te–Ca 4.5 per nm² at 3.06–3.58 Å, K–Sc 3.4 per nm² at 4.04–4.19 Å", "structure": {"cell_A": [[9.418, 0.0, 0.0], [0.0, 9.422, 0.0], [0.0, 0.0, 57.6]], "symbols": "O O Ca Sc Sc O O O O Sc Sc Ca O O O O Ca Sc Sc O O O O Sc Sc Ca O O O O Ca Sc Sc O O O O Sc Sc Ca O O O O Ca Sc Sc O O O O Sc Sc Ca O O O O Ca Sc Sc O O O O Sc Sc Ca O O O O Ca Sc Sc O O O O Sc Sc Ca O O O O Ca Sc Sc O O O O Sc Sc Ca O O O O Ca Sc Sc O O O O Sc Sc Ca O O O O Ca Sc Sc O O O O Sc Sc Ca O O O O Ca Sc Sc O O O O Sc Sc Ca O O O O Ca Sc Sc O O O O Sc Sc Ca O O O O Ca Sc Sc O O O O Sc Sc Ca O O Te K Pr Te Te K Pr Te Te K Pr Te Te K Pr Te Te K Pr Te Te K Pr Te Te K Pr Te Te K Pr Te Te K Pr Te Te K Pr Te Te K Pr Te Te K Pr Te Te K Pr Te Te K Pr Te", "substrate_atoms": 168, "positions_from_the_learned_potential_A": [[2.36, 0.22, 6.75], [0.79, 6.76, 7.33], [2.36, 2.31, 7.51], [2.36, 5.64, 7.81], [0.79, 8.82, 7.66], [0.79, 4.05, 7.86], [0.79, 1.34, 8.86], [2.36, 8.34, 9.28], [2.36, 5.46, 9.8], [2.36, 0.75, 10.2], [0.79, 4.04, 10.21], [0.78, 7.19, 10.6], [2.36, 2.82, 10.89], [0.79, 0.24, 11.42], [0.78, 4.91, 12.1], [2.35, 7.46, 12.59], [0.78, 2.41, 12.8], [0.78, 8.75, 13.26], [2.35, 5.46, 13.31], [2.35, 0.75, 13.66], [2.35, 3.54, 14.24], [0.78, 5.88, 14.76], [0.78, 8.67, 15.35], [0.78, 3.96, 15.69], [2.35, 0.67, 15.75], [2.35, 7.01, 16.2], [0.78, 1.96, 16.42], [2.35, 4.51, 16.9], [2.35, 9.23, 17.66], [0.78, 6.67, 18.14], [2.35, 2.3, 18.35], [2.35, 5.38, 18.81], [0.78, 8.67, 18.87], [0.78, 3.96, 19.21], [0.78, 1.17, 19.79], [2.35, 8.25, 20.32], [2.35, 5.47, 20.9], [2.35, 0.75, 21.24], [0.78, 4.04, 21.3], [0.78, 7.12, 21.75], [2.35, 2.75, 21.97], [0.78, 0.2, 22.45], [0.78, 4.93, 23.17], [2.36, 7.5, 23.7], [0.78, 2.42, 23.87], [0.78, 8.75, 24.36], [2.36, 5.47, 24.35], [2.34, 0.77, 24.74], [2.36, 3.6, 25.3], [0.79, 5.98, 25.72], [0.78, 8.73, 26.6], [0.79, 3.98, 26.69], [2.36, 0.85, 26.74], [2.36, 7.01, 27.09], [0.78, 1.99, 27.25], [2.21, 4.78, 27.91], [5.5, 0.22, 6.75], [3.93, 6.76, 7.33], [5.5, 2.31, 7.51], [5.5, 5.64, 7.81], [3.93, 8.82, 7.66], [3.93, 4.05, 7.86], [3.93, 1.34, 8.86], [5.49, 8.34, 9.28], [5.5, 5.46, 9.8], [5.5, 0.75, 10.2], [3.93, 4.04, 10.21], [3.92, 7.19, 10.6], [5.49, 2.82, 10.89], [3.93, 0.24, 11.42], [3.92, 4.91, 12.1], [5.49, 7.46, 12.59], [3.92, 2.41, 12.8], [3.92, 8.75, 13.26], [5.49, 5.46, 13.31], [5.49, 0.75, 13.66], [5.49, 3.54, 14.24], [3.92, 5.88, 14.76], [3.92, 8.67, 15.35], [3.92, 3.96, 15.69], [5.49, 0.67, 15.75], [5.49, 7.01, 16.2], [3.92, 1.96, 16.42], [5.49, 4.51, 16.9], [5.49, 9.23, 17.66], [3.92, 6.67, 18.14], [5.49, 2.3, 18.35], [5.49, 5.38, 18.81], [3.92, 8.67, 18.87], [3.92, 3.96, 19.21], [3.92, 1.17, 19.79], [5.49, 8.25, 20.32], [5.49, 5.47, 20.9], [5.49, 0.75, 21.24], [3.92, 4.04, 21.3], [3.92, 7.12, 21.75], [5.49, 2.75, 21.97], [3.92, 0.2, 22.45], [3.94, 4.92, 23.2], [5.49, 7.5, 23.72], [3.92, 2.48, 23.93], [3.93, 8.77, 24.34], [5.49, 5.46, 24.44], [5.49, 0.81, 24.67], [5.49, 3.61, 25.4], [3.93, 5.94, 25.84], [3.96, 8.77, 26.52], [3.89, 4.04, 26.91], [5.49, 0.93, 26.64], [5.49, 7.08, 27.24], [3.92, 2.02, 27.2], [5.49, 4.8, 28.03], [8.64, 0.22, 6.75], [7.06, 6.76, 7.33], [8.64, 2.31, 7.51], [8.63, 5.64, 7.81], [7.07, 8.82, 7.66], [7.07, 4.05, 7.86], [7.07, 1.34, 8.86], [8.63, 8.34, 9.28], [8.63, 5.46, 9.8], [8.63, 0.75, 10.2], [7.07, 4.04, 10.21], [7.06, 7.19, 10.6], [8.63, 2.82, 10.89], [7.07, 0.24, 11.42], [7.06, 4.91, 12.1], [8.63, 7.46, 12.59], [7.06, 2.41, 12.8], [7.06, 8.75, 13.26], [8.63, 5.46, 13.31], [8.63, 0.75, 13.66], [8.63, 3.54, 14.24], [7.06, 5.88, 14.76], [7.06, 8.67, 15.35], [7.06, 3.96, 15.69], [8.63, 0.67, 15.75], [8.63, 7.01, 16.2], [7.06, 1.96, 16.42], [8.63, 4.51, 16.9], [8.63, 9.23, 17.66], [7.06, 6.67, 18.14], [8.63, 2.3, 18.35], [8.63, 5.38, 18.81], [7.06, 8.67, 18.87], [7.06, 3.96, 19.21], [7.06, 1.17, 19.79], [8.63, 8.25, 20.32], [8.63, 5.47, 20.9], [8.63, 0.75, 21.24], [7.06, 4.04, 21.3], [7.06, 7.12, 21.75], [8.63, 2.75, 21.97], [7.06, 0.2, 22.45], [7.04, 4.92, 23.2], [8.62, 7.5, 23.7], [7.06, 2.48, 23.93], [7.06, 8.77, 24.34], [8.63, 5.47, 24.35], [8.65, 0.77, 24.74], [8.62, 3.61, 25.3], [7.06, 5.94, 25.84], [7.03, 8.77, 26.52], [7.1, 4.04, 26.91], [8.62, 0.86, 26.74], [8.63, 7.01, 27.09], [7.07, 2.02, 27.2], [8.79, 4.78, 27.91], [3.13, 8.75, 50.85], [0.78, 6.2, 50.67], [0.78, 1.37, 50.45], [3.14, 3.6, 50.5], [5.48, 1.5, 47.32], [3.13, 8.4, 47.28], [3.14, 3.72, 47.28], [0.78, 5.89, 47.12], [3.13, 3.71, 44.03], [0.78, 1.19, 43.88], [0.78, 5.91, 43.88], [3.14, 8.11, 43.72], [5.49, 5.84, 40.67], [3.13, 3.33, 40.51], [3.14, 8.04, 40.51], [0.78, 0.82, 40.36], [3.13, 7.97, 37.3], [0.78, 5.46, 37.15], [0.78, 0.76, 37.15], [3.14, 2.96, 36.99], [5.49, 0.79, 33.97], [3.13, 7.66, 33.66], [3.11, 3.01, 33.74], [0.78, 5.17, 33.41], [3.14, 2.85, 30.59], [0.78, 0.39, 30.54], [0.78, 4.94, 29.9], [3.21, 7.39, 30.01], [7.84, 8.75, 50.85], [5.49, 6.2, 50.67], [5.49, 1.37, 50.45], [7.85, 3.6, 50.5], [0.78, 1.5, 47.32], [7.84, 8.4, 47.28], [7.84, 3.72, 47.28], [5.49, 5.89, 47.12], [7.84, 3.71, 44.03], [5.49, 1.19, 43.88], [5.49, 5.91, 43.88], [7.85, 8.11, 43.72], [0.78, 5.84, 40.67], [7.84, 3.33, 40.51], [7.84, 8.04, 40.51], [5.49, 0.82, 40.36], [7.84, 7.97, 37.3], [5.49, 5.46, 37.15], [5.49, 0.76, 37.15], [7.85, 2.96, 36.99], [0.78, 0.77, 33.95], [7.85, 7.67, 33.66], [7.88, 3.01, 33.74], [5.49, 5.16, 33.62], [7.84, 2.85, 30.58], [5.49, 0.45, 30.6], [5.49, 4.99, 30.33], [7.77, 7.4, 30.01]], "relaxed_positions_A": [[2.36, 0.22, 6.75], [0.79, 6.76, 7.33], [2.36, 2.31, 7.51], [2.36, 5.64, 7.81], [0.79, 8.82, 7.66], [0.79, 4.05, 7.86], [0.79, 1.34, 8.86], [2.36, 8.34, 9.28], [2.36, 5.46, 9.8], [2.36, 0.75, 10.2], [0.79, 4.04, 10.21], [0.78, 7.19, 10.6], [2.36, 2.82, 10.89], [0.79, 0.24, 11.42], [0.78, 4.91, 12.1], [2.35, 7.46, 12.59], [0.78, 2.41, 12.8], [0.78, 8.75, 13.26], [2.35, 5.46, 13.31], [2.35, 0.75, 13.66], [2.35, 3.54, 14.24], [0.78, 5.88, 14.76], [0.78, 8.67, 15.35], [0.78, 3.96, 15.69], [2.35, 0.67, 15.75], [2.35, 7.01, 16.2], [0.78, 1.96, 16.42], [2.35, 4.51, 16.9], [2.35, 9.23, 17.66], [0.78, 6.67, 18.14], [2.35, 2.3, 18.35], [2.35, 5.38, 18.81], [0.78, 8.67, 18.87], [0.78, 3.96, 19.21], [0.78, 1.17, 19.79], [2.35, 8.25, 20.32], [2.35, 5.47, 20.9], [2.35, 0.75, 21.24], [0.78, 4.04, 21.3], [0.78, 7.12, 21.75], [2.35, 2.75, 21.97], [0.78, 0.2, 22.45], [0.78, 4.95, 23.15], [2.36, 7.5, 23.69], [0.78, 2.41, 23.89], [0.78, 8.74, 24.36], [2.36, 5.46, 24.35], [2.34, 0.76, 24.74], [2.36, 3.6, 25.27], [0.78, 5.97, 25.7], [0.78, 8.71, 26.58], [0.78, 3.97, 26.68], [2.36, 0.82, 26.75], [2.36, 6.98, 27.1], [0.78, 1.97, 27.21], [2.2, 4.76, 27.89], [5.5, 0.22, 6.75], [3.93, 6.76, 7.33], [5.5, 2.31, 7.51], [5.5, 5.64, 7.81], [3.93, 8.82, 7.66], [3.93, 4.05, 7.86], [3.93, 1.34, 8.86], [5.49, 8.34, 9.28], [5.5, 5.46, 9.8], [5.5, 0.75, 10.2], [3.93, 4.04, 10.21], [3.92, 7.19, 10.6], [5.49, 2.82, 10.89], [3.93, 0.24, 11.42], [3.92, 4.91, 12.1], [5.49, 7.46, 12.59], [3.92, 2.41, 12.8], [3.92, 8.75, 13.26], [5.49, 5.46, 13.31], [5.49, 0.75, 13.66], [5.49, 3.54, 14.24], [3.92, 5.88, 14.76], [3.92, 8.67, 15.35], [3.92, 3.96, 15.69], [5.49, 0.67, 15.75], [5.49, 7.01, 16.2], [3.92, 1.96, 16.42], [5.49, 4.51, 16.9], [5.49, 9.23, 17.66], [3.92, 6.67, 18.14], [5.49, 2.3, 18.35], [5.49, 5.38, 18.81], [3.92, 8.67, 18.87], [3.92, 3.96, 19.21], [3.92, 1.17, 19.79], [5.49, 8.25, 20.32], [5.49, 5.47, 20.9], [5.49, 0.75, 21.24], [3.92, 4.04, 21.3], [3.92, 7.12, 21.75], [5.49, 2.75, 21.97], [3.92, 0.2, 22.45], [3.94, 4.94, 23.18], [5.49, 7.5, 23.71], [3.93, 2.47, 23.95], [3.93, 8.76, 24.34], [5.49, 5.47, 24.43], [5.49, 0.79, 24.68], [5.49, 3.62, 25.37], [3.93, 5.93, 25.83], [3.95, 8.74, 26.51], [3.89, 4.03, 26.91], [5.49, 0.88, 26.66], [5.49, 7.04, 27.27], [3.92, 2.01, 27.13], [5.49, 4.78, 28.01], [8.64, 0.22, 6.75], [7.06, 6.76, 7.33], [8.64, 2.31, 7.51], [8.63, 5.64, 7.81], [7.07, 8.82, 7.66], [7.07, 4.05, 7.86], [7.07, 1.34, 8.86], [8.63, 8.34, 9.28], [8.63, 5.46, 9.8], [8.63, 0.75, 10.2], [7.07, 4.04, 10.21], [7.06, 7.19, 10.6], [8.63, 2.82, 10.89], [7.07, 0.24, 11.42], [7.06, 4.91, 12.1], [8.63, 7.46, 12.59], [7.06, 2.41, 12.8], [7.06, 8.75, 13.26], [8.63, 5.46, 13.31], [8.63, 0.75, 13.66], [8.63, 3.54, 14.24], [7.06, 5.88, 14.76], [7.06, 8.67, 15.35], [7.06, 3.96, 15.69], [8.63, 0.67, 15.75], [8.63, 7.01, 16.2], [7.06, 1.96, 16.42], [8.63, 4.51, 16.9], [8.63, 9.23, 17.66], [7.06, 6.67, 18.14], [8.63, 2.3, 18.35], [8.63, 5.38, 18.81], [7.06, 8.67, 18.87], [7.06, 3.96, 19.21], [7.06, 1.17, 19.79], [8.63, 8.25, 20.32], [8.63, 5.47, 20.9], [8.63, 0.75, 21.24], [7.06, 4.04, 21.3], [7.06, 7.12, 21.75], [8.63, 2.75, 21.97], [7.06, 0.2, 22.45], [7.04, 4.94, 23.18], [8.62, 7.5, 23.69], [7.06, 2.48, 23.95], [7.06, 8.76, 24.34], [8.63, 5.46, 24.35], [8.65, 0.76, 24.74], [8.63, 3.6, 25.27], [7.06, 5.93, 25.83], [7.03, 8.74, 26.51], [7.1, 4.04, 26.91], [8.62, 0.82, 26.75], [8.63, 6.98, 27.1], [7.07, 2.01, 27.13], [8.78, 4.76, 27.89], [3.13, 8.91, 50.82], [0.78, 6.36, 50.64], [0.78, 1.53, 50.42], [3.14, 3.76, 50.48], [5.48, 1.66, 47.3], [3.13, 8.56, 47.26], [3.14, 3.88, 47.26], [0.78, 6.05, 47.1], [3.13, 3.86, 44.01], [0.78, 1.35, 43.85], [0.78, 6.07, 43.85], [3.14, 8.27, 43.7], [5.49, 6.0, 40.64], [3.13, 3.49, 40.49], [3.14, 8.2, 40.49], [0.78, 0.98, 40.33], [3.13, 8.13, 37.28], [0.78, 5.62, 37.12], [0.78, 0.91, 37.12], [3.14, 3.11, 36.97], [5.49, 0.86, 33.97], [3.13, 7.72, 33.72], [3.11, 3.06, 33.77], [0.78, 5.21, 33.33], [3.15, 2.81, 30.59], [0.78, 0.33, 30.6], [0.78, 4.88, 29.91], [3.22, 7.33, 30.01], [7.84, 8.91, 50.82], [5.49, 6.36, 50.64], [5.49, 1.53, 50.42], [7.85, 3.76, 50.48], [0.78, 1.66, 47.3], [7.84, 8.56, 47.26], [7.84, 3.88, 47.26], [5.49, 6.05, 47.1], [7.84, 3.86, 44.01], [5.49, 1.35, 43.85], [5.49, 6.07, 43.85], [7.85, 8.27, 43.7], [0.78, 6.0, 40.64], [7.84, 3.49, 40.49], [7.84, 8.2, 40.49], [5.49, 0.98, 40.33], [7.84, 8.13, 37.28], [5.49, 5.62, 37.12], [5.49, 0.91, 37.12], [7.85, 3.11, 36.97], [0.78, 0.84, 33.95], [7.85, 7.72, 33.72], [7.87, 3.06, 33.77], [5.49, 5.21, 33.59], [7.83, 2.81, 30.59], [5.49, 0.39, 30.67], [5.49, 4.93, 30.36], [7.76, 7.33, 30.01]], "largest_force_eV_per_A": 0.019}, "run_times": ["structure search with the learned potential PET-MAD and D3 (224 atoms): 266 s on 16 vCPUs (Intel Xeon).", "r²SCAN+rVV10 potentials and edges of a bulk crystal in our DFT code, 2 runs (4 to 28 atoms): 7 to 17 s each on 16 vCPUs (Intel Xeon).", "HSE06 band edges of a bulk crystal in our DFT code (28 atoms): 17 s on 60 vCPUs (AMD EPYC).", "HSE06 band edges of a bulk crystal in our DFT code (4 atoms): 36 s on 16 vCPUs (AMD EPYC).", "r²SCAN+rVV10 relaxation of a slab in our DFT code, 3 runs (56 to 224 atoms): 111 to 2,282 s each on 16 vCPUs (Intel Xeon).", "r²SCAN+rVV10 single point of a slab in our DFT code, 3 runs (56 to 224 atoms): 30 to 331 s each on 16 vCPUs (Intel Xeon)."]}